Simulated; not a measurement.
{"material": "R-3m SrCN₂(01-12) on Fd-3m Lu₂Ti₂O₇(110)", "family": "junctions of semiconductors and insulators", "design": {"substrate": "Lu2Ti2O7", "film": "SrCN2", "fit": 1}, "method": "One abrupt interface between two stoichiometric slabs in vacuum, at 0 K, with the film strained to the substrate. Indices are on the axes of each space group's standard setting. Each crystal was relaxed beforehand in r²SCAN+rVV10 in VASP. The learned potential PET-MAD ranked its faces and endings, and with D3 chose the arrangement, and but for magnetic metals and some other magnets set the film's thinning and inner displacements and each slab's far face, which DFT holds as they are. r²SCAN+rVV10 in our DFT code (PAW, 480 eV, dipole correction) relaxed up to 6 Å on each side of the interface, and the same atoms of each slab alone, for up to three pairs of endings. The values are those of the pair with the highest work of separation less the cost of its two cuts, which is the potential's less what the bare slabs gain in DFT. Band edges are those of the unstrained bulk crystals in HSE06, plus any spin–orbit shift from r²SCAN in VASP, lined up by the atoms' potentials in each slab's middle, and followed to the interface along any field there.", "check_against_measurements": {"summary": "The valence offsets were compared with published measurements on 103 pairs, whatever face was measured, and the conduction offsets on 40, many of them derived from measured gaps. They were 0.91 and 0.93 eV off (root mean square). Half of the valence offsets were within 0.38 eV, but 19 missed by over 1 eV, and the worst by 3.9 eV. Sorted afterwards, those with a face that is said to be made neutral by a partly filled plane, or with a warning of a field, did no better than predicting no change, and those with a gap of over 6 eV were about 1.2 eV off. The work and the dipole are unchecked. About a fifth of the library was added after this comparison: most of its magnets, ordered alloys and semimetals, every crystal of over 24 atoms, and those with Pr, Nd or a noble gas.", "properties": {"valence offset": {"bar": "missed, with a mean error in a change of 0.92 eV, against a bar of 0.35 and 1.76 for predicting no change", "least_change_taken_as_resolved": "0.95 eV"}, "conduction offset": {"bar": "missed, with a mean error in a change of 0.70 eV, against a bar of 0.35 and 1.42 for predicting no change", "least_change_taken_as_resolved": "0.95 eV"}}}, "known_limit": "Where our DFT code holds a lanthanide's 4f shell in the core, it uses pslibrary's PAW files with an added f projector. That projector was set by agreement with VASP, so a repeat in VASP isn't wholly independent. Our DFT code often warns that a k-mesh, which is shifted off Γ, lacks the crystal's symmetry. For 107 bulk crystals with that warning, the HSE06 gaps were within 0.1 eV of VASP's. Its effect on the slabs is untested.", "warnings": ["The 4f electrons of Lu are held in the core, as for a trivalent atom, by pslibrary's PAW files with an added f projector that was set by agreement with VASP.", "Nothing tests how far the two crystals would react in time, or whether this interface could be grown. Other faces, endings or oxygen contents can give very different values."], "caution": "Some of these results are doubtful; see the notes after them.", "substrate": {"formula": "Lu2Ti2O7", "space_group": "Fd-3m", "lattice_lengths_A": [9.937, 9.937, 9.937], "face": "(110)", "cells_in_the_ending": 1, "outer_planes_before_relaxing": "LuTiO₂, O₂ at 0.6 Å, Lu₂Ti₂O₆ at 2.0 Å (the cut goes through a plane of Lu₂Ti₂O₄, and leaves it partly filled, with LuTiO₂)", "on_the_relaxed_bare_face": "each element's outermost atom lies at a depth of 0.0 Å for O, 0.3 Å for Ti and 0.3 Å for Lu", "hse06_gap_eV": 4.27, "r2scan_rvv10_gap_without_spin_orbit_coupling_eV": 3.05, "spin_orbit_coupling_included": true, "bare_ionisation_energy_eV": 7.09, "bare_electron_affinity_eV": 2.82}, "film": {"formula": "SrCN2", "space_group": "R-3m", "lattice_lengths_A": [3.952, 3.952, 15.122], "face": "(01-12)", "cells_in_the_ending": 1, "outer_planes_before_relaxing": "N, SrC at 0.5 Å, N at 1.0 Å", "on_the_relaxed_bare_face": "each element's outermost atom lies at a depth of 0.0 Å for N, 0.1 Å for C and 0.2 Å for Sr", "note": "The lattice lengths are the unstrained crystal's, and the bare levels the strained film's.", "hse06_gap_eV": 4.41, "r2scan_rvv10_gap_without_spin_orbit_coupling_eV": 3.46, "spin_orbit_coupling_included": true, "bare_ionisation_energy_eV": 5.01, "bare_electron_affinity_eV": 0.61}, "fit": "3 cells of SrCN₂(01-12) on 1 of Lu₂Ti₂O₇(110), with [20-2-1] along [1-10], in 69.8 Å² and 204 atoms; the film is strained by +3.7% and +2.6% in the plane and −1.0% along its normal", "values": {"valence_offset_eV": 1.5, "conduction_offset_eV": 1.63, "work_of_separation_J_per_m2": 0.82, "shortest_distance_across_A": 2.13, "interface_dipole_eV": -0.58, "alignment": "staggered (type II), with the lower conduction edge in Lu₂Ti₂O₇ and the higher valence edge in SrCN₂"}, "standard_errors": {}, "definitions": {"valence_offset_eV": "The film's valence edge less the substrate's.", "conduction_offset_eV": "The film's conduction edge less the substrate's.", "work_of_separation_J_per_m2": "The energy to part the interface into two relaxed slabs, with the film still strained.", "shortest_distance_across_A": "The shortest distance between an atom of the substrate and one of the film.", "interface_dipole_eV": "How far joining raises the film's levels against the substrate's, from where a common vacuum level puts them."}, "search": ["the learned potential PET-MAD, with D3's dispersion, relaxed 32 placings, and has a work of separation of 0.82 J/m² for this one", "Lu₂Ti₂O₇ ends, before relaxing and in one cell of its face, in LuTiO₂, O₂ at 0.6 Å, Lu₂Ti₂O₆ at 2.0 Å (the cut goes through a plane of Lu₂Ti₂O₄, and leaves it partly filled, with LuTiO₂)", "SrCN₂ ends, before relaxing and in one cell of its face, in N, SrC at 0.5 Å, N at 1.0 Å"], "other_endings": [], "bonding": "shortest distance across 2.13 Å (N–Ti, the film's atom first); contacts within 1.17 times their covalent radii and 0.7 Å of both atoms' shortest: N–Ti 1.4 per nm² at 2.13 Å, N–Lu 1.4 per nm² at 2.33 Å, Sr–O 4.3 per nm² at 2.50–3.05 Å, C–Ti 1.4 per nm² at 2.70 Å, C–Lu 1.4 per nm² at 2.88 Å", "structure": {"cell_A": [[7.027, 0.0, 0.0], [0.0, 9.937, 0.0], [0.0, 0.0, 51.84]], "symbols": "O O Lu Ti O O Lu Lu Ti Ti O O O O O O O O O O Lu Lu Ti Ti O O O O Lu Lu Ti Ti O O O O O O O O O O Lu Lu Ti Ti O O O O Lu Lu Ti Ti O O O O O O O O O O Lu Lu Ti Ti O O O O Lu Lu Ti Ti O O O O O O O O O O Lu Lu Ti Ti O O O O Lu Lu Ti Ti O O O O O O O O O O Lu Lu Ti Ti O O O O Lu Lu Ti Ti O O O O O O O O Lu Ti O O N Sr C N N Sr C N N Sr C N N Sr C N N Sr C N N Sr C N N Sr C N N Sr C N N Sr C N N Sr C N N Sr C N N Sr C N N Sr C N N Sr C N N Sr C N N Sr C N N Sr C N N Sr C N", "substrate_atoms": 132, "positions_from_the_learned_potential_A": [[1.92, 7.41, 6.51], [5.1, 7.41, 6.51], [7.02, 8.84, 6.84], [3.51, 8.39, 6.81], [4.9, 9.9, 6.99], [2.13, 9.89, 6.98], [5.26, 6.29, 8.49], [1.76, 6.29, 8.49], [5.19, 1.1, 8.43], [1.84, 1.09, 8.43], [7.02, 7.7, 8.55], [3.51, 5.11, 8.45], [3.51, 1.99, 8.32], [0.0, 0.98, 7.95], [3.51, 7.9, 8.53], [7.02, 4.83, 8.33], [5.1, 9.93, 9.88], [5.56, 2.56, 9.76], [1.47, 2.56, 9.75], [1.92, 9.93, 9.88], [3.51, 3.63, 9.91], [0.0, 8.56, 10.46], [3.51, 8.68, 10.36], [7.03, 3.84, 9.89], [2.08, 7.5, 10.59], [1.42, 5.02, 10.52], [5.6, 5.02, 10.52], [4.95, 7.5, 10.59], [1.7, 1.4, 11.96], [5.33, 1.4, 11.96], [1.77, 6.14, 12.0], [5.27, 6.14, 12.0], [3.51, 2.57, 11.9], [7.02, 0.06, 12.03], [0.0, 7.04, 12.02], [3.51, 5.46, 12.03], [7.03, 2.93, 11.95], [3.51, 9.61, 11.94], [1.47, 4.97, 13.46], [2.05, 7.45, 13.46], [4.98, 7.45, 13.46], [5.56, 4.97, 13.46], [0.0, 8.69, 13.75], [3.51, 3.73, 13.75], [0.0, 3.73, 13.75], [3.51, 8.69, 13.75], [5.56, 2.48, 14.04], [4.98, 0.0, 14.04], [2.05, 0.0, 14.04], [1.47, 2.48, 14.04], [5.27, 6.21, 15.51], [1.76, 6.21, 15.51], [5.27, 1.24, 15.51], [1.76, 1.24, 15.51], [0.0, 7.45, 15.51], [3.51, 4.97, 15.51], [3.51, 2.08, 15.51], [0.0, 0.41, 15.51], [3.51, 7.86, 15.51], [0.0, 4.56, 15.51], [4.98, 0.0, 16.97], [5.56, 2.48, 16.97], [1.47, 2.48, 16.97], [2.05, 0.0, 16.97], [3.51, 3.73, 17.26], [0.0, 8.69, 17.26], [3.51, 8.69, 17.26], [0.0, 3.73, 17.26], [2.05, 7.45, 17.55], [1.47, 4.97, 17.55], [5.56, 4.97, 17.55], [4.98, 7.45, 17.55], [1.76, 1.24, 19.02], [5.27, 1.24, 19.02], [1.76, 6.21, 19.02], [5.27, 6.21, 19.02], [3.51, 2.48, 19.02], [0.0, 0.0, 19.02], [0.0, 7.04, 19.02], [3.51, 5.38, 19.02], [0.0, 2.89, 19.02], [3.51, 9.53, 19.02], [1.47, 4.97, 20.49], [2.05, 7.45, 20.49], [4.98, 7.45, 20.49], [5.56, 4.97, 20.49], [0.0, 8.69, 20.78], [3.51, 3.73, 20.78], [0.0, 3.73, 20.78], [3.51, 8.69, 20.78], [5.56, 2.48, 21.07], [4.98, 0.0, 21.07], [2.05, 0.0, 21.07], [1.47, 2.48, 21.07], [5.22, 6.35, 22.54], [1.81, 6.36, 22.54], [5.28, 1.17, 22.51], [1.75, 1.18, 22.5], [0.0, 7.54, 22.62], [3.51, 5.03, 22.49], [3.51, 2.07, 22.5], [7.03, 0.48, 22.51], [3.52, 7.9, 22.58], [0.0, 4.65, 22.59], [4.93, 0.06, 24.02], [5.58, 2.55, 23.91], [1.44, 2.54, 23.92], [2.09, 0.03, 23.99], [3.52, 3.59, 24.07], [0.0, 8.64, 24.6], [3.52, 8.83, 24.65], [7.01, 3.7, 24.21], [2.05, 7.53, 24.8], [1.6, 4.97, 24.67], [5.43, 4.98, 24.65], [5.0, 7.56, 24.81], [1.75, 1.36, 25.92], [5.26, 1.36, 26.05], [1.69, 6.08, 26.08], [5.37, 6.09, 26.08], [3.53, 2.76, 25.97], [0.0, 0.15, 26.1], [0.02, 6.98, 26.25], [3.53, 5.98, 26.6], [6.99, 2.96, 25.99], [3.49, 9.8, 26.21], [1.37, 4.92, 27.59], [5.71, 5.02, 27.59], [3.58, 4.02, 27.73], [0.11, 3.37, 27.82], [5.38, 2.44, 28.02], [1.6, 2.31, 27.87], [0.98, 5.11, 45.33], [1.11, 2.53, 45.11], [4.67, 2.49, 45.18], [3.66, 3.2, 44.97], [1.24, 2.44, 42.56], [1.46, 9.73, 42.28], [0.27, 3.11, 42.19], [6.34, 3.78, 41.82], [3.68, 3.24, 39.69], [6.22, 3.8, 39.18], [0.37, 0.49, 39.18], [6.42, 1.04, 38.67], [6.05, 4.06, 36.6], [6.25, 1.3, 36.09], [2.74, 1.3, 36.09], [1.76, 1.85, 35.58], [1.37, 4.65, 33.43], [1.73, 1.97, 33.11], [5.24, 2.01, 33.23], [4.28, 2.73, 32.97], [2.07, 1.95, 30.61], [4.81, 2.29, 30.41], [1.16, 2.69, 30.29], [0.19, 3.41, 29.98], [3.32, 8.42, 45.33], [3.45, 5.84, 45.11], [7.01, 5.81, 45.18], [6.01, 6.51, 44.97], [3.58, 5.75, 42.56], [3.8, 3.1, 42.28], [2.62, 6.43, 42.19], [1.65, 7.1, 41.82], [6.03, 6.56, 39.69], [1.54, 7.11, 39.18], [2.71, 3.8, 39.18], [1.74, 4.35, 38.67], [1.37, 7.37, 36.6], [1.56, 4.61, 36.09], [5.08, 4.61, 36.09], [4.11, 5.16, 35.58], [3.83, 7.94, 33.46], [3.92, 5.34, 32.93], [0.42, 5.27, 32.94], [6.5, 5.9, 32.46], [3.88, 4.73, 29.96], [6.84, 5.99, 29.77], [3.11, 5.71, 30.08], [2.37, 6.65, 30.25], [5.66, 1.8, 45.33], [5.79, 9.15, 45.11], [2.33, 9.12, 45.18], [1.32, 9.82, 44.97], [5.92, 9.07, 42.56], [6.14, 6.42, 42.28], [4.96, 9.74, 42.19], [3.99, 0.47, 41.82], [1.34, 9.87, 39.69], [3.88, 0.49, 39.18], [5.05, 7.11, 39.18], [4.08, 7.67, 38.67], [3.71, 0.74, 36.6], [3.91, 7.92, 36.09], [0.39, 7.92, 36.09], [6.45, 8.48, 35.58], [6.21, 1.27, 33.42], [6.39, 8.56, 32.93], [2.88, 8.6, 33.05], [1.92, 9.27, 32.66], [6.69, 8.5, 30.22], [2.11, 9.26, 30.03], [5.62, 9.12, 30.12], [4.57, 9.73, 30.1]], "relaxed_positions_A": [[1.92, 7.41, 6.51], [5.1, 7.41, 6.51], [7.02, 8.84, 6.84], [3.51, 8.39, 6.81], [4.9, 9.9, 6.99], [2.13, 9.89, 6.98], [5.26, 6.29, 8.49], [1.76, 6.29, 8.49], [5.19, 1.1, 8.43], [1.84, 1.09, 8.43], [7.02, 7.7, 8.55], [3.51, 5.11, 8.45], [3.51, 1.99, 8.32], [0.0, 0.98, 7.95], [3.51, 7.9, 8.53], [7.02, 4.83, 8.33], [5.1, 9.93, 9.88], [5.56, 2.56, 9.76], [1.47, 2.56, 9.75], [1.92, 9.93, 9.88], [3.51, 3.63, 9.91], [0.0, 8.56, 10.46], [3.51, 8.68, 10.36], [7.03, 3.84, 9.89], [2.08, 7.5, 10.59], [1.42, 5.02, 10.52], [5.6, 5.02, 10.52], [4.95, 7.5, 10.59], [1.7, 1.4, 11.96], [5.33, 1.4, 11.96], [1.77, 6.14, 12.0], [5.27, 6.14, 12.0], [3.51, 2.57, 11.9], [7.02, 0.06, 12.03], [0.0, 7.04, 12.02], [3.51, 5.46, 12.03], [7.03, 2.93, 11.95], [3.51, 9.61, 11.94], [1.47, 4.97, 13.46], [2.05, 7.45, 13.46], [4.98, 7.45, 13.46], [5.56, 4.97, 13.46], [0.0, 8.69, 13.75], [3.51, 3.73, 13.75], [0.0, 3.73, 13.75], [3.51, 8.69, 13.75], [5.56, 2.48, 14.04], [4.98, 0.0, 14.04], [2.05, 0.0, 14.04], [1.47, 2.48, 14.04], [5.27, 6.21, 15.51], [1.76, 6.21, 15.51], [5.27, 1.24, 15.51], [1.76, 1.24, 15.51], [0.0, 7.45, 15.51], [3.51, 4.97, 15.51], [3.51, 2.08, 15.51], [0.0, 0.41, 15.51], [3.51, 7.86, 15.51], [0.0, 4.56, 15.51], [4.98, 0.0, 16.97], [5.56, 2.48, 16.97], [1.47, 2.48, 16.97], [2.05, 0.0, 16.97], [3.51, 3.73, 17.26], [0.0, 8.69, 17.26], [3.51, 8.69, 17.26], [0.0, 3.73, 17.26], [2.05, 7.45, 17.55], [1.47, 4.97, 17.55], [5.56, 4.97, 17.55], [4.98, 7.45, 17.55], [1.76, 1.24, 19.02], [5.27, 1.24, 19.02], [1.76, 6.21, 19.02], [5.27, 6.21, 19.02], [3.51, 2.48, 19.02], [0.0, 0.0, 19.02], [0.0, 7.04, 19.02], [3.51, 5.38, 19.02], [0.0, 2.89, 19.02], [3.51, 9.53, 19.02], [1.47, 4.97, 20.49], [2.05, 7.45, 20.49], [4.98, 7.45, 20.49], [5.56, 4.97, 20.49], [0.0, 8.69, 20.78], [3.51, 3.73, 20.78], [0.0, 3.73, 20.78], [3.51, 8.69, 20.78], [5.56, 2.48, 21.07], [4.98, 0.0, 21.07], [2.05, 0.0, 21.07], [1.47, 2.48, 21.07], [5.26, 6.31, 22.47], [1.86, 6.39, 22.57], [5.26, 1.18, 22.51], [1.74, 1.18, 22.5], [0.01, 7.52, 22.58], [3.53, 5.02, 22.47], [3.5, 2.1, 22.48], [7.01, 0.45, 22.51], [3.55, 7.87, 22.56], [-0.02, 4.64, 22.57], [4.83, 0.11, 23.98], [5.55, 2.55, 23.94], [1.43, 2.53, 23.91], [2.06, 0.02, 23.99], [3.49, 3.6, 24.06], [0.08, 8.61, 24.54], [3.52, 8.82, 24.63], [7.0, 3.7, 24.19], [2.07, 7.5, 24.7], [1.63, 4.96, 24.59], [5.43, 5.02, 24.59], [5.07, 7.63, 24.8], [1.7, 1.36, 25.87], [5.22, 1.38, 25.98], [1.73, 6.02, 26.06], [5.41, 6.15, 26.01], [3.46, 2.79, 25.99], [-0.07, 0.2, 25.91], [0.11, 6.98, 26.21], [3.57, 6.03, 26.53], [6.99, 2.99, 25.95], [3.46, 9.83, 26.19], [1.52, 4.75, 27.46], [5.76, 5.06, 27.49], [3.76, 4.14, 27.7], [0.1, 3.27, 27.8], [5.34, 2.51, 27.97], [1.25, 1.91, 27.88], [0.97, 5.35, 45.12], [1.1, 2.77, 44.9], [4.66, 2.73, 44.96], [3.65, 3.43, 44.76], [1.23, 2.68, 42.34], [1.44, 9.97, 42.07], [0.26, 3.35, 41.98], [6.33, 4.02, 41.61], [3.67, 3.48, 39.47], [6.21, 4.04, 38.96], [0.36, 0.73, 38.96], [6.41, 1.28, 38.45], [6.04, 4.29, 36.39], [6.24, 1.54, 35.88], [2.73, 1.54, 35.88], [1.75, 2.09, 35.37], [1.37, 4.87, 33.23], [1.75, 2.19, 32.92], [5.24, 2.25, 33.12], [4.27, 2.98, 32.97], [2.32, 2.31, 30.43], [4.94, 2.43, 30.44], [1.33, 2.95, 30.17], [0.28, 3.57, 29.9], [3.31, 8.66, 45.12], [3.44, 6.08, 44.9], [7.0, 6.04, 44.96], [6.0, 6.75, 44.76], [3.57, 5.99, 42.34], [3.79, 3.34, 42.07], [2.61, 6.66, 41.98], [1.64, 7.33, 41.61], [6.02, 6.79, 39.47], [1.53, 7.35, 38.96], [2.7, 4.04, 38.96], [1.73, 4.59, 38.45], [1.36, 7.61, 36.39], [1.55, 4.85, 35.88], [5.07, 4.85, 35.88], [4.1, 5.4, 35.37], [3.8, 8.18, 33.25], [3.91, 5.58, 32.75], [0.41, 5.49, 32.76], [6.49, 6.12, 32.28], [4.0, 4.97, 29.87], [6.9, 6.15, 29.62], [3.19, 5.93, 29.89], [2.41, 6.86, 29.94], [5.65, 2.04, 45.12], [5.78, 9.39, 44.9], [2.31, 9.36, 44.96], [1.31, 10.06, 44.76], [5.91, 9.3, 42.34], [6.13, 6.65, 42.07], [4.95, 9.98, 41.98], [3.98, 0.71, 41.61], [1.33, 10.11, 39.47], [3.87, 0.72, 38.96], [5.04, 7.35, 38.96], [4.07, 7.9, 38.45], [3.7, 0.98, 36.39], [3.9, 8.16, 35.88], [0.38, 8.16, 35.88], [6.44, 8.72, 35.37], [6.22, 1.5, 33.18], [6.38, 8.77, 32.73], [2.85, 8.85, 32.83], [1.9, 9.52, 32.41], [6.72, 8.67, 29.97], [2.12, 9.55, 29.76], [5.65, 9.29, 29.99], [4.6, 9.9, 30.12]], "largest_force_eV_per_A": 0.02}, "notes_on_the_results": {"warnings": ["Lu₂Ti₂O₇'s bare levels, and so the dipole, are those of its partly filled plane, and may be far from a real surface's. So may the line-up, where the crystals hardly bond.", "In the slab of SrCN₂, the elements' potentials have shifted from the bulk's by amounts that differ by 0.51 eV, and their mean places its edges.", "The joined cell has rearranged, moving an atom of Sr in SrCN₂ by 1.4 Å, and another search could end elsewhere."]}, "run_times": ["structure search with the learned potential PET-MAD and D3 (204 atoms): 885 s on 16 vCPUs (AMD EPYC).", "r²SCAN+rVV10 potentials and edges of a bulk crystal in our DFT code (22 atoms): 30 s on 16 vCPUs (AMD EPYC).", "HSE06 band edges of a bulk crystal in our DFT code (22 atoms): 35 s on 60 vCPUs (AMD EPYC).", "r²SCAN+rVV10 potentials and edges of a bulk crystal in our DFT code (4 atoms): 8 s on 16 vCPUs (AMD EPYC).", "HSE06 band edges of a bulk crystal in our DFT code (4 atoms): 6 s on 16 vCPUs (AMD EPYC).", "r²SCAN+rVV10 relaxation of a slab in our DFT code, 4 runs (132 to 204 atoms): 646 to 3,795 s each on 16 vCPUs (AMD EPYC).", "r²SCAN+rVV10 single point of a slab in our DFT code, 2 runs (132 to 204 atoms): 164 to 1,187 s each on 16 vCPUs (AMD EPYC).", "r²SCAN+rVV10 relaxation of a slab in our DFT code (72 atoms): 37 s on 16 vCPUs (AMD EPYC).", "r²SCAN+rVV10 single point of a slab in our DFT code (72 atoms): 20 s on 16 vCPUs (AMD EPYC)."]}